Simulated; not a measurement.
{"formula": "Na3RhF6", "space_group": "P2_1/c", "property": "effective masses", "method": {"name": "r²SCAN without spin–orbit coupling or phonons, as the bare bands' conductivity masses, averaged over each edge's carriers at 300 K", "program": "The DFT code and BoltzTraP2 26.3.1"}, "notes": ["A carrier's mass is the harmonic mean over directions.", "The distance to the next band is the least at one k-point, among the states within 0.1 eV of the edge.", "A density-of-states mass gives the effective density of states at 300 K, and can lie under the conductivity mass where a band isn't parabolic.", "The remaining notes are on the crystal's structure and ground state.", "In our tests on compounds of Rh, Ir, Pd, Pt or Au with oxygen or a halogen, the gap in r²SCAN was typically 30 to 50% narrower than HSE06's, which may itself be too wide."], "caution": "Some of these results are doubtful; see the notes after them.", "values": {"electron_mass_mₑ": 12, "electron_masses_by_direction_mₑ": {"along b": 9.1, "at 15° from c": 13, "at 15° from the normal to the bc plane": 17}, "electron_density_of_states_mass_mₑ": 14, "effective_density_of_conduction_states_at_300_K_per_cm3": 1.3e+21, "conduction_bottom_at": "Γ", "distance_to_the_next_conduction_band_eV": 0.0, "hole_mass_mₑ": 30, "hole_masses_by_direction_mₑ": {"at 8° from the normal to the ab plane": 22, "along b": 32, "at 8° from a": 39}, "hole_density_of_states_mass_mₑ": 20, "effective_density_of_valence_states_at_300_K_per_cm3": 2.3e+21, "valence_top_at": "Γ", "distance_to_the_next_valence_band_eV": 0.0}, "structure": {"cell": {"a": 5.475, "b": 5.764, "c": 9.57, "beta": 124.2}, "sites": [["Na", "2a", 0, 0, 0], ["Na", "4e", 0.2222, 0.066, 0.7436], ["Rh", "2d", 0.5, 0, 0.5], ["F", "4e", 0.1478, 0.1808, 0.4431], ["F", "4e", 0.2526, 0.7151, 0.4241], ["F", "4e", 0.3956, 0.0611, 0.2682]], "relaxed_in": "r²SCAN", "starting_structure": "a guess, made by putting other elements into another crystal's structure, and relaxing or resizing it with learned potentials"}, "ground_state": {"method": "r²SCAN", "program": "dft", "energy_above_hull_meV_per_atom": 0, "magnetic_order": "none"}, "notes_on_the_results": {"on_the_method": {"known_error": "We have no test on bands as narrow as its electrons' and holes', whose masses depend strongly on the functional, and whose real carriers often hop as small polarons."}}, "run_times": {"this_property": ["r²SCAN single point with band energies, 4 runs (20 atoms, 36 k-points): from 6 s (bands at 67 k-points) to 23 s (bands at 320 k-points) on 16 vCPUs (Intel Xeon), summing to 60 s.", "r²SCAN single point with band energies (20 atoms, 36 k-points, bands at 5 k-points): 12 s on 4 vCPUs (Intel Xeon).", "BoltzTraP2, band interpolation and Boltzmann transport (20 atoms, 10 bands, 302 irreducible k-points): 5 s on 4 vCPUs (AMD EPYC).", "Together these used 17 vCPU-minutes."]}}